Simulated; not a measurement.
{"material": "Pm-3m YbIn(111) on P-3c1 Mg₄Nb₂O₉(0001)", "family": "metals on semiconductors and insulators", "design": {"substrate": "Mg4Nb2O9", "film": "YbIn", "fit": 1}, "method": "One abrupt interface between two stoichiometric slabs in vacuum, at 0 K, with the film strained to the substrate. Indices are on the axes of each space group's standard setting. Each crystal was relaxed beforehand in r²SCAN+rVV10 in VASP. The learned potential PET-MAD ranked its faces and endings, and with D3 chose the arrangement, and but for magnetic metals and some other magnets set the film's thinning and inner displacements and each slab's far face, which DFT holds as they are. r²SCAN+rVV10 in our DFT code (PAW, 480 eV, dipole correction) relaxed up to 6 Å on each side of the interface, and the same atoms of each slab alone, for up to three pairs of endings. The values are those of the pair with the highest work of separation less the cost of its two cuts, which is the potential's less what the bare slabs gain in DFT. Band edges are those of the unstrained bulk crystals in HSE06, plus any spin–orbit shift from r²SCAN in VASP, lined up by the atoms' potentials in each slab's middle, and followed to the interface along any field there.", "check_against_measurements": {"summary": "The barriers were compared with published measurements on 249 pairs, whatever face was measured and with a pair's two barriers related by its measured gap, and were 0.45 eV off for electrons and 0.53 for holes (root mean square), with the largest misses on wide gaps. Their differences between two substrates under one metal beat predicting none, though for electrons only narrowly without the gaps of over 5 eV, but those between two metals on one substrate didn't: they were 0.44 eV off against 0.38, though 70% of those measured at 0.2 eV or more had the right sign. The works were compared with those of 62 pairs, mostly from liquid drops on ceramics or glass and then raised by 28% (the median by which the solid metals' calculated surface energies exceed their liquids' measured surface tensions), and were 0.76 J/m² too high on average, most of all on nitrides, SiC and diamond, and their differences were worse than predicting none (1.04 against 0.54 J/m²). The dipole is unchecked. Where two metals' barriers were calculated to differ by 0.65 eV or more, the measured difference was typically a third of that, so a ranking of metals is the calculation's, and may not hold in real contacts. The 25 electron barriers that were calculated at 0.6 eV or less, with 1.5 eV or more for holes, were 0.5 eV too low on average. About a fifth of the library was added after this comparison: most of its magnets, ordered alloys and semimetals, every crystal of over 24 atoms, and those with Pr, Nd or a noble gas. Eleven electron barriers with those metals, seven of them Cr's, were then 0.77 eV off, or 0.43 without Cr on BN, which was 2.2 eV too low. Three more were stopped unfinished.", "properties": {"electron barrier": {"bar": "missed, with an error in a change of substrate of 0.63 eV, against a bar of 0.40 and 1.31 for predicting no change", "least_change_taken_as_resolved": "0.65 eV"}, "hole barrier": {"bar": "missed, with an error in a change of substrate of 0.80 eV, against a bar of 0.40 and 1.71 for predicting no change", "least_change_taken_as_resolved": "0.8 eV"}}, "failed": {"a barrier's change between two metals on one substrate": "an error of 0.44 eV, against a bar of 0.40 and 0.38 for predicting no change", "work of separation": "an error in a change of 1.04 J/m², against a bar of 0.45 and 0.54 for predicting no change"}}, "known_limit": "Against measurements of liquid metals on crystals with a gap, this method's works of separation did worse than predicting no change. They are those of ideal, clean faces, and can be many times the measured ones, above all on diamond, SiC and nitrides.", "warnings": ["Only those faces of Mg₄Nb₂O₉ that have small cells were tried, so it may have one of lower energy.", "Nothing tests how far the two crystals would react in time, or whether this interface could be grown. Other faces, endings or oxygen contents can give very different values."], "caution": "Some of these results are doubtful; see the notes after them.", "substrate": {"formula": "Mg4Nb2O9", "space_group": "P-3c1", "lattice_lengths_A": [5.138, 5.138, 13.939], "face": "(0001)", "cells_in_the_ending": 1, "outer_planes_before_relaxing": "Mg, O₃ at 0.9 Å, Nb at 1.7 Å, Mg at 2.4 Å", "on_the_relaxed_bare_face": "each element's outermost atom lies at a depth of 0.0 Å for Mg, 0.3 Å for O and 1.1 Å for Nb", "hse06_gap_eV": 5.25, "r2scan_rvv10_gap_without_spin_orbit_coupling_eV": 4.14, "spin_orbit_coupling_included": true, "bare_ionisation_energy_eV": 6.45, "bare_electron_affinity_eV": 1.21}, "film": {"formula": "YbIn", "space_group": "Pm-3m", "lattice_lengths_A": [3.741, 3.741, 3.741], "face": "(111)", "cells_in_the_ending": 1, "outer_planes_before_relaxing": "Yb, In at 1.1 Å, Yb at 2.2 Å", "on_the_relaxed_bare_face": "each element's outermost atom lies at a depth of 0.0 Å for Yb and 1.1 Å for In", "note": "The lattice lengths are the unstrained crystal's, and the bare levels the strained film's.", "bare_work_function_eV": 2.44}, "fit": "1 cell of YbIn(111) on 1 of Mg₄Nb₂O₉(0001), with [01-1] along [11-20], in 22.9 Å² and 57 atoms; the film is strained by −2.9% and −2.9% in the plane and +1.0% along its normal", "values": {"electron_barrier_eV": 0.31, "hole_barrier_eV": 4.94, "work_of_separation_J_per_m2": 1.95, "shortest_distance_across_A": 2.4, "interface_dipole_eV": 0.93}, "standard_errors": {"electron_barrier_eV": 0.2, "hole_barrier_eV": 0.2, "interface_dipole_eV": 0.2}, "definitions": {"electron_barrier_eV": "The substrate's conduction edge less the Fermi level.", "hole_barrier_eV": "The Fermi level less the substrate's valence edge.", "work_of_separation_J_per_m2": "The energy to part the interface into two relaxed slabs, with the film still strained.", "shortest_distance_across_A": "The shortest distance between an atom of the substrate and one of the film.", "interface_dipole_eV": "How far joining raises the film's levels against the substrate's, from where a common vacuum level puts them.", "standard_errors": "Rough allowances for tied endings, a field in a slab, charge in r²SCAN's bands or a semimetal's gap on the k-mesh. They aren't statistical, and leave out the method's own error."}, "search": ["the learned potential PET-MAD, with D3's dispersion, relaxed 32 placings of 2 pairs of endings, and has a work of separation of 2.03 J/m² for this one", "Mg₄Nb₂O₉ ends, before relaxing and in one cell of its face, in Mg, O₃ at 0.9 Å, Nb at 1.7 Å, Mg at 2.4 Å", "YbIn ends, before relaxing and in one cell of its face, in Yb, In at 1.1 Å, Yb at 2.2 Å", "the potential has no spin, and was given Ca in place of Yb"], "other_endings": [], "bonding": "shortest distance across 2.40 Å (Yb–O, the film's atom first); contacts within 1.17 times their covalent radii and 0.7 Å of both atoms' shortest: Yb–O 13.1 per nm² at 2.40–2.41 Å, In–Mg 4.4 per nm² at 2.80 Å", "structure": {"cell_A": [[5.138, 0.0, 0.0], [-2.569, 4.449, 0.0], [0.0, 0.0, 48.0]], "symbols": "Mg O O O Nb Mg O O O Mg Nb O O O Mg Mg O O O Nb Mg O O O Mg Nb O O O Mg Mg O O O Nb Mg O O O Mg Nb O O O Mg In Yb In Yb In Yb In Yb In Yb In Yb", "substrate_atoms": 45, "positions_from_the_learned_potential_A": [[-0.0, 2.96, 7.36], [4.18, 1.39, 7.71], [1.68, 0.13, 7.71], [1.84, 2.92, 7.71], [2.57, 4.45, 8.52], [2.57, 1.48, 9.1], [-1.81, 3.15, 10.03], [0.74, 1.3, 10.02], [1.06, 4.44, 10.02], [-0.0, 2.97, 10.89], [2.57, 4.45, 11.53], [1.6, 3.03, 12.34], [-0.85, 4.32, 12.34], [-0.75, 1.55, 12.34], [2.57, 1.48, 13.29], [-0.0, 2.97, 13.75], [0.97, 1.42, 14.7], [3.42, 0.13, 14.7], [3.32, 2.9, 14.7], [0.0, 0.0, 15.5], [2.57, 1.48, 16.19], [-0.75, 1.29, 17.01], [1.82, 3.16, 17.01], [1.49, 0.0, 17.01], [-0.0, 2.97, 17.82], [0.0, 0.0, 18.51], [-1.6, 3.03, 19.31], [0.85, 4.32, 19.31], [0.75, 1.55, 19.31], [2.57, 1.48, 20.26], [-0.0, 2.97, 20.72], [4.17, 1.42, 21.67], [1.72, 0.13, 21.67], [1.82, 2.9, 21.67], [5.14, 0.0, 22.43], [2.57, 1.48, 23.12], [3.31, 3.15, 23.99], [0.76, 1.29, 23.99], [3.64, 0.01, 23.99], [0.0, 2.97, 24.82], [0.0, 0.0, 25.45], [1.59, 3.06, 26.32], [-0.88, 4.3, 26.31], [-0.71, 1.54, 26.31], [2.57, 1.49, 26.88], [2.57, 4.45, 40.64], [2.57, 1.48, 39.87], [0.01, 2.96, 38.99], [-2.56, 4.45, 37.46], [2.57, 1.48, 36.27], [0.01, 2.96, 35.22], [-2.56, 4.45, 34.13], [2.57, 1.48, 32.97], [0.0, 2.96, 31.57], [-2.56, 4.45, 30.79], [2.57, 1.48, 29.77], [0.0, 2.97, 28.11]], "relaxed_positions_A": [[-0.0, 2.96, 7.36], [4.18, 1.39, 7.71], [1.68, 0.13, 7.71], [1.84, 2.92, 7.71], [2.57, 4.45, 8.52], [2.57, 1.48, 9.1], [-1.81, 3.15, 10.03], [0.74, 1.3, 10.02], [1.06, 4.44, 10.02], [-0.0, 2.97, 10.89], [2.57, 4.45, 11.53], [1.6, 3.03, 12.34], [-0.85, 4.32, 12.34], [-0.75, 1.55, 12.34], [2.57, 1.48, 13.29], [0.0, 2.97, 13.75], [0.97, 1.42, 14.7], [3.42, 0.13, 14.7], [3.32, 2.9, 14.7], [0.0, 0.0, 15.5], [2.57, 1.48, 16.19], [-0.75, 1.29, 17.01], [1.82, 3.16, 17.01], [1.49, 0.0, 17.01], [0.0, 2.97, 17.82], [0.0, 0.0, 18.51], [-1.6, 3.03, 19.31], [0.85, 4.32, 19.31], [0.75, 1.55, 19.31], [2.57, 1.48, 20.26], [0.0, 2.97, 20.72], [4.17, 1.42, 21.67], [1.72, 0.13, 21.67], [1.82, 2.9, 21.67], [5.14, -0.0, 22.47], [2.57, 1.48, 23.13], [3.32, 3.14, 23.99], [0.76, 1.3, 23.99], [3.63, 0.01, 23.99], [0.0, 2.96, 24.85], [0.0, -0.0, 25.46], [1.58, 3.06, 26.33], [-0.87, 4.28, 26.33], [-0.7, 1.55, 26.32], [2.57, 1.48, 26.92], [2.56, 4.45, 40.47], [2.56, 1.49, 39.7], [-0.01, 2.96, 38.82], [-2.58, 4.45, 37.29], [2.56, 1.49, 36.1], [-0.01, 2.97, 35.05], [-2.58, 4.45, 33.96], [2.56, 1.49, 32.89], [-0.02, 2.97, 31.68], [-2.58, 4.45, 30.69], [2.57, 1.48, 29.72], [0.0, 2.96, 28.14]], "largest_force_eV_per_A": 0.053}, "notes_on_the_results": {"warnings": ["The Fermi level has reached r²SCAN's own conduction band, whose carriers hold it back, so the barriers are less sure. The edges are read just behind the relaxed atoms."]}, "run_times": ["structure search with the learned potential PET-MAD and D3 (57 atoms): 124 s on 16 vCPUs (AMD EPYC).", "r²SCAN+rVV10 potentials and edges of a bulk crystal in our DFT code (30 atoms): 8 s on 16 vCPUs (AMD EPYC).", "HSE06 band edges of a bulk crystal in our DFT code (30 atoms): 11 s on 60 vCPUs (AMD EPYC).", "r²SCAN+rVV10 relaxation of a slab in our DFT code, 2 runs (12 to 57 atoms): 67 to 846 s each on 16 vCPUs (Intel Xeon).", "r²SCAN+rVV10 single point of a slab in our DFT code, 2 runs (12 to 57 atoms): 74 to 1,124 s each on 16 vCPUs (Intel Xeon).", "r²SCAN+rVV10 relaxation of a slab in our DFT code (45 atoms): 41 s on 16 vCPUs (Intel Xeon).", "r²SCAN+rVV10 single point of a slab in our DFT code (45 atoms): 63 s on 16 vCPUs (Intel Xeon)."]}